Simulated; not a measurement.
{"material": "P6/mmm NbAu₂(11-20) on P4mm PbTiO₃(100)", "family": "metals on semiconductors and insulators", "design": {"substrate": "PbTiO3", "film": "NbAu2", "fit": 1}, "method": "One abrupt interface between two stoichiometric slabs in vacuum, at 0 K, with the film strained to the substrate. Indices are on the axes of each space group's standard setting. Each crystal was relaxed beforehand in r²SCAN+rVV10 in VASP. The learned potential PET-MAD ranked its faces and endings, and with D3 chose the arrangement, and but for magnetic metals and some other magnets set the film's thinning and inner displacements and each slab's far face, which DFT holds as they are. r²SCAN+rVV10 in our DFT code (PAW, 480 eV, dipole correction) relaxed up to 6 Å on each side of the interface, and the same atoms of each slab alone, for up to three pairs of endings. The values are those of the pair with the highest work of separation less the cost of its two cuts, which is the potential's less what the bare slabs gain in DFT. Band edges are those of the unstrained bulk crystals in HSE06, plus any spin–orbit shift from r²SCAN in VASP, lined up by the atoms' potentials in each slab's middle, and followed to the interface along any field there.", "check_against_measurements": {"summary": "The barriers were compared with published measurements on 249 pairs, whatever face was measured and with a pair's two barriers related by its measured gap, and were 0.45 eV off for electrons and 0.53 for holes (root mean square), with the largest misses on wide gaps. Their differences between two substrates under one metal beat predicting none, though for electrons only narrowly without the gaps of over 5 eV, but those between two metals on one substrate didn't: they were 0.44 eV off against 0.38, though 70% of those measured at 0.2 eV or more had the right sign. The works were compared with those of 62 pairs, mostly from liquid drops on ceramics or glass and then raised by 28% (the median by which the solid metals' calculated surface energies exceed their liquids' measured surface tensions), and were 0.76 J/m² too high on average, most of all on nitrides, SiC and diamond, and their differences were worse than predicting none (1.04 against 0.54 J/m²). The dipole is unchecked. Where two metals' barriers were calculated to differ by 0.65 eV or more, the measured difference was typically a third of that, so a ranking of metals is the calculation's, and may not hold in real contacts. The 25 electron barriers that were calculated at 0.6 eV or less, with 1.5 eV or more for holes, were 0.5 eV too low on average. About a fifth of the library was added after this comparison: most of its magnets, ordered alloys and semimetals, every crystal of over 24 atoms, and those with Pr, Nd or a noble gas. Eleven electron barriers with those metals, seven of them Cr's, were then 0.77 eV off, or 0.43 without Cr on BN, which was 2.2 eV too low. Three more were stopped unfinished.", "properties": {"electron barrier": {"bar": "missed, with an error in a change of substrate of 0.63 eV, against a bar of 0.40 and 1.31 for predicting no change", "least_change_taken_as_resolved": "0.65 eV"}, "hole barrier": {"bar": "missed, with an error in a change of substrate of 0.80 eV, against a bar of 0.40 and 1.71 for predicting no change", "least_change_taken_as_resolved": "0.8 eV"}}, "failed": {"a barrier's change between two metals on one substrate": "an error of 0.44 eV, against a bar of 0.40 and 0.38 for predicting no change", "work of separation": "an error in a change of 1.04 J/m², against a bar of 0.45 and 0.54 for predicting no change"}}, "known_limit": "Against measurements of liquid metals on crystals with a gap, this method's works of separation did worse than predicting no change. They are those of ideal, clean faces, and can be many times the measured ones, above all on diamond, SiC and nitrides.", "warnings": ["Nothing tests how far the two crystals would react in time, or whether this interface could be grown. Other faces, endings or oxygen contents can give very different values."], "caution": "Some of these results are doubtful; see the notes after them.", "substrate": {"formula": "PbTiO3", "space_group": "P4mm", "lattice_lengths_A": [3.895, 3.895, 4.133], "face": "(100)", "cells_in_the_ending": 1, "outer_planes_before_relaxing": "TiO₂, PbO at 1.9 Å", "on_the_relaxed_bare_face": "each element's outermost atom lies at a depth of 0.0 Å for O, 0.2 Å for Ti and 1.7 Å for Pb", "hse06_gap_eV": 2.86, "r2scan_rvv10_gap_without_spin_orbit_coupling_eV": 2.0, "spin_orbit_coupling_included": true, "bare_ionisation_energy_eV": 6.21, "bare_electron_affinity_eV": 3.35}, "film": {"formula": "NbAu2", "space_group": "P6/mmm", "lattice_lengths_A": [4.65, 4.65, 2.733], "face": "(11-20)", "cells_in_the_ending": 1, "outer_planes_before_relaxing": "NbAu₂, NbAu₂ at 2.3 Å", "on_the_relaxed_bare_face": "each element's outermost atom lies at a depth of 0.0 Å for Au and 0.4 Å for Nb", "note": "The lattice lengths are the unstrained crystal's, and the bare levels the strained film's.", "bare_work_function_eV": 5.25}, "fit": "3 cells of NbAu₂(11-20) on 4 of PbTiO₃(100), with [1-100] along [010], in 64.4 Å² and 145 atoms; the film is strained by +0.8% and −3.3% in the plane and +1.6% along its normal", "values": {"electron_barrier_eV": 0.44, "hole_barrier_eV": 2.42, "work_of_separation_J_per_m2": 1.75, "shortest_distance_across_A": 2.0, "interface_dipole_eV": 1.47}, "standard_errors": {"electron_barrier_eV": 0.2, "hole_barrier_eV": 0.2, "interface_dipole_eV": 0.2}, "definitions": {"electron_barrier_eV": "The substrate's conduction edge less the Fermi level.", "hole_barrier_eV": "The Fermi level less the substrate's valence edge.", "work_of_separation_J_per_m2": "The energy to part the interface into two relaxed slabs, with the film still strained.", "shortest_distance_across_A": "The shortest distance between an atom of the substrate and one of the film.", "interface_dipole_eV": "How far joining raises the film's levels against the substrate's, from where a common vacuum level puts them.", "standard_errors": "Rough allowances for tied endings, a field in a slab, charge in r²SCAN's bands or a semimetal's gap on the k-mesh. They aren't statistical, and leave out the method's own error."}, "search": ["the learned potential PET-MAD, with D3's dispersion, relaxed 32 placings of 2 pairs of endings, and has a work of separation of 1.85 J/m² for this one", "PbTiO₃ ends, before relaxing and in one cell of its face, in TiO₂, PbO at 1.9 Å", "NbAu₂ ends, before relaxing and in one cell of its face, in NbAu₂, NbAu₂ at 2.3 Å"], "other_endings": ["in the same DFT with PbTiO₃ ending in PbO, TiO₂ at 1.9 Å, which ranks 0.41 J/m² behind: electron barrier 0.80 eV, hole barrier 2.06 eV, dipole +2.14 eV and work of separation 1.36 J/m², with a bare ionisation energy of 5.17 eV for PbTiO₃ and Nb–O nearest across (its joined cell's furthest atom, of Nb, moved 0.66 Å; less sure, for the start of a reaction or of mixing)"], "bonding": "shortest distance across 2.00 Å (Nb–O, the film's atom first); contacts within 1.17 times their covalent radii and 0.7 Å of both atoms' shortest: Nb–O 9.3 per nm² at 2.00–2.30 Å, Au–Ti 12.4 per nm² at 2.69–3.30 Å", "structure": {"cell_A": [[7.791, 0.0, 0.0], [0.0, 8.266, 0.0], [0.0, 0.0, 43.2]], "symbols": "Pb O Ti O O Pb O Ti O O Pb O Ti O O Pb O Ti O O Pb O Ti O O Pb O Ti O O Pb O Ti O O Pb O Ti O O Pb O Ti O O Pb O Ti O O Pb O Ti O O Pb O Ti O O Pb O Ti O O Pb O Ti O O Pb O Ti O O Pb O Ti O O Pb O Ti O O Pb O Ti O O Pb O Ti O O Pb O Ti O O Nb Au Au Nb Au Au Nb Au Au Nb Au Au Nb Au Au Nb Au Au Nb Au Au Nb Au Au Nb Au Au Nb Au Au Nb Au Au Nb Au Au Nb Au Au Nb Au Au Nb Au Au", "substrate_atoms": 100, "positions_from_the_learned_potential_A": [[0.01, 8.09, 6.8], [1.95, 2.58, 6.79], [1.95, 2.21, 8.63], [1.94, 0.44, 8.65], [7.79, 2.58, 8.67], [0.01, 8.25, 10.66], [1.94, 2.56, 10.64], [1.95, 2.23, 12.57], [1.95, 0.44, 12.57], [0.0, 2.54, 12.57], [0.0, 0.02, 14.52], [1.95, 2.54, 14.52], [1.95, 2.23, 16.47], [1.95, 0.44, 16.47], [0.0, 2.54, 16.47], [0.0, 0.02, 18.42], [1.95, 2.54, 18.42], [1.93, 2.26, 20.36], [1.94, 0.46, 20.4], [0.0, 2.51, 20.3], [0.01, 0.11, 22.16], [1.79, 2.56, 22.34], [2.01, 2.15, 24.23], [1.96, 0.35, 24.08], [0.0, 2.41, 24.81], [0.01, 3.96, 6.8], [1.95, 6.71, 6.79], [1.95, 6.35, 8.63], [1.94, 4.57, 8.65], [7.79, 6.71, 8.67], [0.01, 4.12, 10.66], [1.94, 6.69, 10.64], [1.95, 6.36, 12.57], [1.95, 4.58, 12.57], [0.0, 6.68, 12.57], [0.0, 4.15, 14.52], [1.95, 6.68, 14.52], [1.95, 6.36, 16.47], [1.95, 4.58, 16.47], [0.0, 6.68, 16.47], [0.0, 4.15, 18.42], [1.95, 6.68, 18.42], [1.95, 6.36, 20.36], [1.98, 4.57, 20.35], [0.0, 6.68, 20.3], [0.01, 4.33, 22.18], [1.79, 6.63, 22.3], [2.02, 6.58, 24.27], [1.47, 4.67, 24.15], [7.79, 6.73, 24.92], [3.9, 8.09, 6.8], [5.84, 2.58, 6.79], [5.85, 2.21, 8.63], [5.84, 0.44, 8.65], [3.89, 2.58, 8.67], [3.9, 8.25, 10.66], [5.84, 2.56, 10.64], [5.84, 2.23, 12.57], [5.84, 0.44, 12.57], [3.9, 2.54, 12.57], [3.9, 0.02, 14.52], [5.84, 2.54, 14.52], [5.84, 2.23, 16.47], [5.84, 0.44, 16.47], [3.9, 2.54, 16.47], [3.9, 0.02, 18.42], [5.84, 2.54, 18.42], [5.86, 2.26, 20.36], [5.85, 0.46, 20.4], [3.9, 2.54, 20.47], [3.91, 0.08, 22.24], [5.99, 2.56, 22.34], [5.79, 2.15, 24.23], [5.83, 0.35, 24.08], [3.9, 2.47, 24.06], [3.9, 3.96, 6.8], [5.84, 6.71, 6.79], [5.85, 6.35, 8.63], [5.84, 4.57, 8.65], [3.89, 6.71, 8.67], [3.9, 4.12, 10.66], [5.84, 6.69, 10.64], [5.84, 6.36, 12.57], [5.84, 4.58, 12.57], [3.9, 6.68, 12.57], [3.9, 4.15, 14.52], [5.84, 6.68, 14.52], [5.84, 6.36, 16.47], [5.84, 4.58, 16.47], [3.9, 6.68, 16.47], [3.9, 4.15, 18.42], [5.84, 6.68, 18.42], [5.84, 6.36, 20.35], [5.81, 4.57, 20.35], [3.9, 6.67, 20.42], [3.91, 4.16, 22.31], [5.99, 6.63, 22.3], [5.79, 6.57, 24.26], [6.33, 4.67, 24.16], [3.9, 6.5, 24.07], [7.78, 7.29, 36.03], [5.29, 0.4, 36.41], [2.49, 0.41, 36.41], [3.89, 7.29, 33.98], [1.33, 0.4, 33.89], [6.44, 0.4, 33.89], [7.78, 7.3, 31.55], [5.21, 0.41, 31.55], [2.57, 0.41, 31.55], [3.89, 7.29, 29.1], [1.32, 0.41, 29.19], [6.46, 0.41, 29.19], [7.78, 7.19, 26.95], [5.28, 0.37, 26.74], [2.5, 0.37, 26.74], [7.78, 1.78, 36.03], [5.29, 3.16, 36.41], [2.49, 3.16, 36.41], [3.89, 1.78, 33.98], [1.33, 3.16, 33.89], [6.44, 3.15, 33.89], [7.78, 1.79, 31.55], [5.21, 3.17, 31.55], [2.57, 3.17, 31.55], [3.89, 1.77, 29.09], [1.31, 3.16, 29.22], [6.46, 3.16, 29.22], [7.79, 1.89, 26.92], [5.3, 3.14, 26.77], [2.49, 3.14, 26.78], [7.78, 4.53, 36.03], [5.29, 5.91, 36.41], [2.49, 5.92, 36.41], [3.89, 4.53, 33.98], [1.33, 5.91, 33.89], [6.44, 5.91, 33.89], [7.78, 4.54, 31.55], [5.21, 5.92, 31.55], [2.57, 5.92, 31.55], [3.89, 4.52, 29.13], [1.3, 5.93, 29.24], [6.47, 5.93, 29.25], [0.01, 4.55, 25.55], [5.28, 5.87, 26.84], [2.5, 5.87, 26.84]], "relaxed_positions_A": [[0.01, 8.09, 6.8], [1.95, 2.58, 6.79], [1.95, 2.21, 8.63], [1.94, 0.44, 8.65], [7.79, 2.58, 8.67], [0.01, 8.25, 10.66], [1.94, 2.56, 10.64], [1.95, 2.23, 12.57], [1.95, 0.44, 12.57], [0.0, 2.54, 12.57], [0.0, 0.02, 14.52], [1.95, 2.54, 14.52], [1.95, 2.23, 16.47], [1.95, 0.44, 16.47], [0.0, 2.54, 16.47], [0.0, 0.02, 18.42], [1.95, 2.54, 18.42], [1.94, 2.26, 20.38], [1.94, 0.46, 20.39], [-0.0, 2.53, 20.29], [0.0, 0.08, 22.18], [1.79, 2.56, 22.35], [2.0, 2.11, 24.24], [1.98, 0.33, 24.07], [-0.0, 2.38, 24.8], [0.01, 3.96, 6.8], [1.95, 6.71, 6.79], [1.95, 6.35, 8.63], [1.94, 4.57, 8.65], [7.79, 6.71, 8.67], [0.01, 4.12, 10.66], [1.94, 6.69, 10.64], [1.95, 6.36, 12.57], [1.95, 4.58, 12.57], [0.0, 6.68, 12.57], [0.0, 4.15, 14.52], [1.95, 6.68, 14.52], [1.95, 6.36, 16.47], [1.95, 4.58, 16.47], [0.0, 6.68, 16.47], [0.0, 4.15, 18.42], [1.95, 6.68, 18.42], [1.95, 6.35, 20.37], [1.98, 4.57, 20.34], [-0.0, 6.68, 20.29], [0.0, 4.34, 22.15], [1.78, 6.61, 22.29], [2.01, 6.55, 24.3], [1.46, 4.67, 24.16], [7.79, 6.76, 24.9], [3.9, 8.09, 6.8], [5.84, 2.58, 6.79], [5.85, 2.21, 8.63], [5.84, 0.44, 8.65], [3.89, 2.58, 8.67], [3.9, 8.25, 10.66], [5.84, 2.56, 10.64], [5.84, 2.23, 12.57], [5.84, 0.44, 12.57], [3.9, 2.54, 12.57], [3.9, 0.02, 14.52], [5.84, 2.54, 14.52], [5.84, 2.23, 16.47], [5.84, 0.44, 16.47], [3.9, 2.54, 16.47], [3.9, 0.02, 18.42], [5.84, 2.54, 18.42], [5.86, 2.26, 20.38], [5.85, 0.46, 20.39], [3.9, 2.53, 20.47], [3.9, 0.06, 22.29], [6.0, 2.56, 22.35], [5.79, 2.11, 24.24], [5.81, 0.33, 24.07], [3.9, 2.44, 24.06], [3.9, 3.96, 6.8], [5.84, 6.71, 6.79], [5.85, 6.35, 8.63], [5.84, 4.57, 8.65], [3.89, 6.71, 8.67], [3.9, 4.12, 10.66], [5.84, 6.69, 10.64], [5.84, 6.36, 12.57], [5.84, 4.58, 12.57], [3.9, 6.68, 12.57], [3.9, 4.15, 14.52], [5.84, 6.68, 14.52], [5.84, 6.36, 16.47], [5.84, 4.58, 16.47], [3.9, 6.68, 16.47], [3.9, 4.15, 18.42], [5.84, 6.68, 18.42], [5.84, 6.35, 20.37], [5.81, 4.57, 20.34], [3.9, 6.67, 20.41], [3.9, 4.15, 22.37], [6.0, 6.62, 22.3], [5.8, 6.55, 24.3], [6.33, 4.67, 24.16], [3.89, 6.49, 24.06], [7.79, 7.28, 36.05], [5.29, 0.4, 36.44], [2.5, 0.4, 36.43], [3.89, 7.28, 34.01], [1.33, 0.4, 33.92], [6.45, 0.39, 33.92], [7.79, 7.29, 31.58], [5.21, 0.4, 31.58], [2.57, 0.4, 31.58], [3.89, 7.3, 29.13], [1.32, 0.41, 29.23], [6.47, 0.41, 29.23], [7.79, 7.21, 26.92], [5.26, 0.37, 26.81], [2.53, 0.36, 26.81], [7.79, 1.77, 36.05], [5.29, 3.15, 36.44], [2.5, 3.15, 36.43], [3.89, 1.77, 34.01], [1.33, 3.15, 33.92], [6.45, 3.15, 33.92], [7.79, 1.78, 31.58], [5.21, 3.16, 31.58], [2.57, 3.16, 31.58], [3.89, 1.77, 29.15], [1.31, 3.16, 29.22], [6.47, 3.16, 29.23], [7.79, 1.9, 26.88], [5.28, 3.15, 26.78], [2.51, 3.14, 26.78], [7.79, 4.53, 36.05], [5.29, 5.91, 36.44], [2.5, 5.91, 36.43], [3.89, 4.53, 34.01], [1.33, 5.91, 33.92], [6.45, 5.9, 33.92], [7.79, 4.53, 31.58], [5.21, 5.92, 31.58], [2.57, 5.91, 31.58], [3.89, 4.51, 29.18], [1.31, 5.92, 29.25], [6.47, 5.92, 29.25], [0.0, 4.55, 25.53], [5.27, 5.87, 26.85], [2.51, 5.86, 26.85]], "largest_force_eV_per_A": 0.031}, "notes_on_the_results": {"warnings": ["The Fermi level has reached r²SCAN's own conduction band, whose carriers hold it back, so the barriers are less sure. The edges are read just behind the relaxed atoms.", "The joined cell has rearranged, moving an atom of Nb in NbAu₂ by 1.3 Å, and another search could end elsewhere."]}, "run_times": ["structure search with the learned potential PET-MAD and D3 (145 atoms): 296 s on 16 vCPUs (Intel Xeon).", "r²SCAN+rVV10 potentials and edges of a bulk crystal in our DFT code (5 atoms): 4 s on 16 vCPUs (AMD EPYC).", "HSE06 band edges of a bulk crystal in our DFT code (5 atoms): 10 s on 16 vCPUs (AMD EPYC).", "r²SCAN+rVV10 relaxation of a slab in our DFT code, 5 runs (45 to 145 atoms): 51 to 804 s each on 16 vCPUs (AMD EPYC, Intel Xeon).", "r²SCAN+rVV10 single point of a slab in our DFT code, 5 runs (45 to 145 atoms): 65 to 697 s each on 16 vCPUs (AMD EPYC, Intel Xeon)."]}